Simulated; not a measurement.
{"what": "One Ar atom of 35 eV hits bare amorphous Al₂O₃, along the normal, as an ion from a plasma would", "aimed_at": "a point 0.1 Å from the highest Al atom", "series": "Other records change one of the energy, the projectile, the angle, the aim and the surface.", "method": "Born–Oppenheimer dynamics on r²SCAN forces from plane-wave PAW DFT in VASP, at a cutoff of 400 eV, with the PAW files Al_GW, O_GW_new, H_GW and Ar_GW, the Γ point, Gaussian smearing of 0.08 eV and no dipole correction. Our script moved the atoms by velocity Verlet, with a varying time step. The slab was relaxed in r²SCAN, to forces of 0.03 eV/Å, and starts at rest, with no thermal or zero-point motion. The Ar arrives as a neutral atom with 35 eV far from the surface, and stands for an ion that has been neutralised on its way in. The atoms at the slab's back are on weak springs, with friction and a mass of at least 16 daltons, so that they take up the shock as a deep solid would. Atoms over 6.0 Å to the side of the first contact have a weaker friction, which takes up what would have spread sideways, unless the projectile has touched them or they're off their sites. Spin-polarised states are tried as atoms come loose. They're also tried every 70 steps while a bond is broken. If a trial's state is lower, and the atom or group that gains the moment is loose, that gets the difference back as motion, having been pulled back by too high a state. Otherwise the difference is lost. Whatever comes clear of the slab is taken out of the cell, and its energy is corrected for the rest of its way by calculating it and the slab apart. The run ends 60 fs after the last atom had 1 eV or was on its way out, or at a limit of time or steps. It goes on for up to 510 fs after the hardest collision while a halogen, or a projectile heavier than He, is driven in and most of the energy is potential, since it may then rebound. If a bond has changed, an atom other than H is over 2 Å from its place, or the slab has gained or lost an atom, it's then relaxed with its back held, which is a sudden quench.", "surface": "The slab was cut from a glass that the learned potential PET-MAD-S 1.6 quenched from the melt, and that r²SCAN+rVV10 relaxed to zero stress. Its lower part is held, and carries three split water molecules. That potential placed the water, and annealed the slab, and r²SCAN+rVV10 then chose among several forms. This is one patch of 1.1 nm² of one glass, whose sites differ from each other and from other patches'. For this impact it was repeated sideways, to 2 times the area. The cell is Al₇₂O₁₁₄H₁₂, over 222 Å², and 10.1 Å thick. Here only 60 atoms count as its back, and the rest are free.", "known_errors": "This is one trajectory, and no yield or mean. The first collision changes smoothly with the aim and the energy, but what leaves and what damage stays can change wholly with a shift of a few tenths of an Å, as a real surface's vibrations would bring. The surface is undamaged, where one under a plasma is soon disordered. The electrons stay in their ground state, so an ion's neutralisation energy and any heating of the electrons are left out. Along the part of its path that lies no more than 1 Å outside the slab, Lindhard and Scharff's formula puts the projectile's loss to them at 0.3 eV (under 1% of its energy), which is only a rough guide for so slow an atom, and ignores the slab's gap, which should lessen it. The usual cells' sizes and frictions were tested with the learned potential NEP89 and a ZBL repulsion, on 780 impacts of Ar at 25 to 75 eV on 13 surfaces, against cells of about 800 to 1,500 atoms, which for the amorphous ones were wider but no deeper. The projectile's fate was the same in 97%, and the energy that it kept differed by a mean 0.4% of the impact's. Where either cell lost an atom off its top, both lost as many in about 70%. The counts of broken bonds differed by 28% of their mean. This sort of impact hasn't been checked against measurements.", "depths": "Depths count down from the host's top, which is the highest atom of its own elements in the slab at rest, outside any loose molecule, and are negative above that. Bonds are judged by distance.", "first_atoms_near_the_line_of_flight_in_r²SCAN": [{"atom": "Al", "depth_Å": 0.49, "off_the_line_by_Å": 0.1, "bonded_to": "3 O", "its_shortest_bond_Å": 1.67, "Bader_charge_e": 2.43}, {"atom": "O", "depth_Å": 0.0, "off_the_line_by_Å": 1.69, "bonded_to": "2 Al", "its_shortest_bond_Å": 1.67, "Bader_charge_e": -1.61}, {"atom": "O", "depth_Å": 0.54, "off_the_line_by_Å": 1.58, "bonded_to": "2 Al", "its_shortest_bond_Å": 1.68, "Bader_charge_e": -1.62}, {"atom": "O", "depth_Å": 1.27, "off_the_line_by_Å": 1.58, "bonded_to": "3 Al", "its_shortest_bond_Å": 1.75, "Bader_charge_e": -1.67}], "outcome_in_r²SCAN": "The Ar is reflected, and keeps 1.37 eV (3.9% of its energy). Nothing else leaves within 239 fs. Once relaxed, atoms of the slab that have moved by over 1 Å: none. The furthest move is 0.83 Å. Bonds between its remaining atoms that are broken: 2 Al–O. New ones: 4 Al–O (1.82 to 2.15 Å).", "the_trajectory_in_r²SCAN": {"fs": 239, "steps": 129, "the_projectile's_greatest_depth_Å": -0.54, "its_closest_approaches_Å": {"Al": 1.4, "O": 2.0}, "what_came_clear": [{"what": "Ar", "through": "the top", "clear_after_fs": 140, "kinetic_energy_far_away_eV": 1.37, "degrees_from_the_normal": 55, "turned_by_degrees": 125, "cost_of_the_rest_of_its_way_when_taken_out_eV": 0.02}], "greatest_kinetic_energy_of_one_of_the_slab's_atoms_eV": {"Al": {"in_the_trajectory": 23.51, "from_a_head-on_collision_of_two_free_atoms": 33.69}, "O": {"in_the_trajectory": 8.81, "from_a_head-on_collision_of_two_free_atoms": 28.59}}, "where_the_energy_is_at_the_end_eV": {"the_motion_of_all_that_left": 1.37, "the_motion_of_all_that_stayed": 12.25, "potential_energy": 11.23, "taken_up_by_friction": 10.54, "lost_by_the_total's_error": -0.4}, "some_steps": {"columns": ["fs", "the projectile's depth, Å", "its kinetic energy, eV", "its nearest atom, Å", "the slab's kinetic energy, eV", "the potential energy, eV"], "rows": [[1.0, -3.37, 35.03, "O 3.77", 0.0, -0.03], [6.0, -2.72, 35.03, "O 3.20", 0.0, -0.03], [11.0, -2.07, 34.78, "Al 2.56", 0.0, 0.24], [16.0, -1.43, 32.47, "Al 1.92", 0.06, 2.47], [22.3, -0.76, 10.44, "Al 1.40", 7.04, 17.67], [46.6, -0.62, 1.22, "O 2.70", 16.8, 17.01], [71.3, -0.94, 1.39, "O 3.21", 13.62, 19.79], [95.1, -1.29, 1.41, "O 3.18", 14.85, 17.37], [120.7, -1.67, 1.4, "O 3.53", 11.68, 19.26], [162.0, null, null, null, 13.85, 14.88], [203.5, null, null, null, 13.17, 12.63]]}}, "the_hardest_collision": {"about": "The step with the greatest force on the projectile, before anything had left. Its potential energy counts from the slab at rest and the projectile far away, and is a single point in each method on r²SCAN's structures.", "fs": 22.3, "depth_Å": -0.76, "nearest_atom": "Al", "distance_Å": 1.4, "r²SCAN_force_eV_per_Å": 67.9, "the_projectile's_kinetic_energy_eV": 10.44, "potential_energy_eV": {"r²SCAN": 17.67, "r²SCAN+rVV10": 17.54, "PBEsol": 17.16, "RPBE": 18.37}, "the_methods'_spread": "1.21 eV, which is 3% of the impact's energy"}, "afterwards": {"about": "The slab was relaxed in r²SCAN to forces of 0.06 eV/Å, which can leave a few tenths of an eV of strain. The lasting energy is that of this slab, and of each atom or group that was taken out, relaxed and at rest, over the untouched slab's and the free projectile's. The other methods' are single points on r²SCAN's structures.", "lasting_energy_eV (negative is downhill)": {"r²SCAN": 0.29, "r²SCAN+rVV10": 0.28, "PBEsol": 0.21, "RPBE": 0.29}, "methods_on_its_sign": "they agree"}, "starting_structure": {"about": "36 atoms at and beneath the first contact, relaxed in r²SCAN. All places are in Cartesian Å, with x and y from the aim, and z from the host's top. The line of flight crosses x = y = 0 at z = -0.49.", "cell": [[10.29, 10.699, 0.0], [-10.437, 10.699, 0.0], [0.0, 0.0, 24.1]], "r²SCAN_gap_on_these_k-points_eV": 4.3, "atoms": ["O -1.68 -0.20 0.00", "Al -0.09 -0.03 -0.49", "O 1.11 1.13 -0.54", "O -1.75 -2.78 -0.64", "O -1.85 4.64 -0.84", "Al -2.73 -1.29 -0.93", "O 3.37 2.89 -1.05", "Al -1.71 -4.40 -1.16", "O -4.35 -2.36 -1.18", "O 3.45 -0.31 -1.19", "O -4.00 0.06 -1.22", "O 2.88 -3.15 -1.23", "O 0.62 -1.45 -1.27", "Al 2.64 1.36 -1.30", "O -4.16 2.85 -1.46", "Al 2.31 -1.63 -1.69", "Al 5.04 -0.96 -1.72", "Al -5.32 -0.96 -1.72", "O -0.08 -4.15 -1.85", "Al -2.65 3.62 -1.92", "Al -0.56 -2.41 -2.18", "Al -3.54 1.34 -2.23", "O -1.89 2.05 -2.26", "O 0.70 3.30 -2.51", "Al 0.45 5.06 -2.54", "O -1.90 -1.20 -2.57", "O 2.48 1.52 -3.13", "Al -0.36 2.04 -3.15", "Al 2.45 3.35 -3.40", "O 2.38 -1.38 -3.46", "O 0.04 0.35 -3.51", "Al 1.76 0.18 -4.00", "O -0.28 -2.41 -4.08", "Al -1.49 -1.00 -4.30", "O -0.47 2.59 -4.83", "O -1.42 0.08 -5.71"]}, "run_times": ["r²SCAN relaxation in VASP (198 atoms): 1,789 s on 32 vCPUs (AMD EPYC).", "single points of a free atom or molecule in VASP, in several spin states (r²SCAN) (1 atoms): 32 s on 16 vCPUs (AMD EPYC).", "a leg of a r²SCAN trajectory in VASP, 3 runs (199 atoms): 2,350 to 7,407 s each on 32 vCPUs (AMD EPYC, Intel Xeon).", "single points in VASP (r²SCAN, r²SCAN+rVV10, PBEsol, RPBE), 3 runs (198 to 199 atoms): 621 to 762 s each on 32 vCPUs (AMD EPYC, Intel Xeon).", "single points of a free atom or molecule in VASP, in several spin states (r²SCAN, r²SCAN+rVV10, PBEsol, RPBE) (1 atoms): 54 s on 16 vCPUs (AMD EPYC).", "r²SCAN relaxation in VASP, after an impact (198 atoms): 3,479 s on 32 vCPUs (Intel Xeon).", "r²SCAN single point in VASP, with Bader's charges by critic2 (198 atoms): 412 s on 32 vCPUs (AMD EPYC)."]}